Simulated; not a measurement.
{"material": "Pm-3m Ni₃Si(100) on F-43m AlP(100)", "family": "metals on semiconductors and insulators", "design": {"substrate": "AlP", "film": "Ni3Si", "fit": 1}, "method": "One abrupt interface between two stoichiometric slabs in vacuum, at 0 K, with the film strained to the substrate. Indices are on the axes of each space group's standard setting. Each crystal was relaxed beforehand in r²SCAN+rVV10 in VASP. The learned potential PET-MAD ranked its faces and endings, and with D3 chose the arrangement, and but for magnetic metals and some other magnets set the film's thinning and inner displacements and each slab's far face, which DFT holds as they are. r²SCAN+rVV10 in our DFT code (PAW, 480 eV, dipole correction) relaxed up to 6 Å on each side of the interface, and the same atoms of each slab alone, for up to three pairs of endings. The values are those of the pair with the highest work of separation less the cost of its two cuts, which is the potential's less what the bare slabs gain in DFT. Band edges are those of the unstrained bulk crystals in HSE06, plus any spin–orbit shift from r²SCAN in VASP, lined up by the atoms' potentials in each slab's middle, and followed to the interface along any field there.", "check_against_measurements": {"summary": "The barriers were compared with published measurements on 249 pairs, whatever face was measured and with a pair's two barriers related by its measured gap, and were 0.45 eV off for electrons and 0.53 for holes (root mean square), with the largest misses on wide gaps. Their differences between two substrates under one metal beat predicting none, though for electrons only narrowly without the gaps of over 5 eV, but those between two metals on one substrate didn't: they were 0.44 eV off against 0.38, though 70% of those measured at 0.2 eV or more had the right sign. The works were compared with those of 62 pairs, mostly from liquid drops on ceramics or glass and then raised by 28% (the median by which the solid metals' calculated surface energies exceed their liquids' measured surface tensions), and were 0.76 J/m² too high on average, most of all on nitrides, SiC and diamond, and their differences were worse than predicting none (1.04 against 0.54 J/m²). The dipole is unchecked. Where two metals' barriers were calculated to differ by 0.65 eV or more, the measured difference was typically a third of that, so a ranking of metals is the calculation's, and may not hold in real contacts. The 25 electron barriers that were calculated at 0.6 eV or less, with 1.5 eV or more for holes, were 0.5 eV too low on average. About a fifth of the library was added after this comparison: most of its magnets, ordered alloys and semimetals, every crystal of over 24 atoms, and those with Pr, Nd or a noble gas. Eleven electron barriers with those metals, seven of them Cr's, were then 0.77 eV off, or 0.43 without Cr on BN, which was 2.2 eV too low. Three more were stopped unfinished.", "properties": {"electron barrier": {"bar": "missed, with an error in a change of substrate of 0.63 eV, against a bar of 0.40 and 1.31 for predicting no change", "least_change_taken_as_resolved": "0.65 eV"}, "hole barrier": {"bar": "missed, with an error in a change of substrate of 0.80 eV, against a bar of 0.40 and 1.71 for predicting no change", "least_change_taken_as_resolved": "0.8 eV"}}, "failed": {"a barrier's change between two metals on one substrate": "an error of 0.44 eV, against a bar of 0.40 and 0.38 for predicting no change", "work of separation": "an error in a change of 1.04 J/m², against a bar of 0.45 and 0.54 for predicting no change"}}, "known_limit": "Against measurements of liquid metals on crystals with a gap, this method's works of separation did worse than predicting no change. They are those of ideal, clean faces, and can be many times the measured ones, above all on diamond, SiC and nitrides. Our DFT code often warns that a k-mesh, which is shifted off Γ, lacks the crystal's symmetry. For 107 bulk crystals with that warning, the HSE06 gaps were within 0.1 eV of VASP's. Its effect on the slabs is untested.", "warnings": ["Nothing tests how far the two crystals would react in time, or whether this interface could be grown. Other faces, endings or oxygen contents can give very different values."], "caution": "Some of these results are doubtful; see the notes after them.", "substrate": {"formula": "AlP", "space_group": "F-43m", "lattice_lengths_A": [5.464, 5.464, 5.464], "face": "(100)", "cells_in_the_ending": 2, "outer_planes_before_relaxing": "P, Al₂ at 1.4 Å, P₂ at 2.7 Å", "on_the_relaxed_bare_face": "each element's outermost atom lies at a depth of 0.0 Å for P and 1.7 Å for Al", "hse06_gap_eV": 2.27, "r2scan_rvv10_gap_without_spin_orbit_coupling_eV": 1.86, "spin_orbit_coupling_included": false, "bare_ionisation_energy_eV": 7.38, "bare_electron_affinity_eV": 5.11}, "film": {"formula": "Ni3Si", "space_group": "Pm-3m", "lattice_lengths_A": [3.458, 3.458, 3.458], "face": "(100)", "cells_in_the_ending": 1, "outer_planes_before_relaxing": "Ni₂, NiSi at 1.7 Å", "on_the_relaxed_bare_face": "each element's outermost atom lies at a depth of 0.0 Å for Ni and 1.6 Å for Si", "note": "The lattice lengths are the unstrained crystal's, and the bare levels the strained film's.", "bare_work_function_eV": 5.05}, "fit": "5 cells of Ni₃Si(100) on 4 of AlP(100), with [02-1] along [01-1], in 59.7 Å² and 136 atoms; the film is strained by −0.1% and −0.1% in the plane and +0.1% along its normal", "values": {"electron_barrier_eV": 1.27, "hole_barrier_eV": 1.0, "work_of_separation_J_per_m2": 4.03, "shortest_distance_across_A": 2.14, "interface_dipole_eV": -1.33}, "standard_errors": {}, "definitions": {"electron_barrier_eV": "The substrate's conduction edge less the Fermi level.", "hole_barrier_eV": "The Fermi level less the substrate's valence edge.", "work_of_separation_J_per_m2": "The energy to part the interface into two relaxed slabs, with the film still strained.", "shortest_distance_across_A": "The shortest distance between an atom of the substrate and one of the film.", "interface_dipole_eV": "How far joining raises the film's levels against the substrate's, from where a common vacuum level puts them."}, "search": ["the learned potential PET-MAD, with D3's dispersion, relaxed 32 placings of 4 pairs of endings, and has a work of separation of 3.83 J/m² for this one", "AlP(100) is made neutral by a partly filled outer plane, and ends, before relaxing and in 2 cells of its face, in P, Al₂ at 1.4 Å, P₂ at 2.7 Å", "Ni₃Si ends, before relaxing and in one cell of its face, in Ni₂, NiSi at 1.7 Å"], "other_endings": ["in the same DFT with AlP ending in Al, P₂ at 1.4 Å, Al₂ at 2.7 Å, which ranks 0.45 J/m² behind: electron barrier 0.54 eV, hole barrier 1.73 eV, dipole +0.67 eV and work of separation 3.28 J/m², with a bare ionisation energy of 6.10 eV for AlP and Ni–P nearest across (its joined cell's furthest atom, of Al, moved 1.34 Å; less sure, for a rearranged joined cell and a rearranged bare slab)", "in the same DFT with Ni₃Si ending in NiSi, Ni₂ at 1.7 Å, which ranks 1.50 J/m² behind: electron barrier 1.02 eV, hole barrier 1.25 eV, dipole −1.64 eV and work of separation 2.52 J/m², with a bare work function of 4.49 eV for Ni₃Si and Ni–P nearest across (its joined cell's furthest atom, of P, moved 0.55 Å; less sure, for a field in a slab and states deep in a bare slab's gap)"], "bonding": "shortest distance across 2.14 Å (Ni–P, the film's atom first); contacts within 1.17 times their covalent radii and 0.7 Å of both atoms' shortest: Ni–P 13.4 per nm² at 2.14–2.18 Å, Ni–Al 13.4 per nm² at 2.42–2.46 Å", "structure": {"cell_A": [[0.0, 7.727, 0.0], [-7.727, 0.0, 0.0], [0.0, 0.0, 46.08]], "symbols": "P Al Al P P Al Al P P Al Al P P Al Al P P Al Al P P Al Al P P Al Al P P Al Al P P Al Al P P Al Al P P Al Al P P Al Al P P Al Al P P Al Al P Ni Si Ni Ni Ni Si Ni Ni Ni Si Ni Ni Ni Si Ni Ni Ni Si Ni Ni Ni Si Ni Ni Ni Si Ni Ni Ni Si Ni Ni Ni Si Ni Ni Ni Si Ni Ni Ni Si Ni Ni Ni Si Ni Ni Ni Si Ni Ni Ni Si Ni Ni Ni Si Ni Ni Ni Si Ni Ni Ni Si Ni Ni Ni Si Ni Ni Ni Si Ni Ni Ni Si Ni Ni", "substrate_atoms": 56, "positions_from_the_learned_potential_A": [[-1.93, 3.85, 6.96], [-7.23, 7.73, 8.65], [-0.5, 3.87, 8.65], [-0.0, 5.8, 9.92], [-7.72, 1.93, 9.92], [-1.93, 5.83, 11.3], [-1.93, 1.9, 11.3], [-1.93, 3.86, 12.64], [-5.8, 3.86, 12.68], [-3.86, 3.86, 14.02], [0.0, 3.86, 14.02], [0.0, 5.8, 15.39], [0.0, 1.93, 15.39], [-5.8, 1.93, 16.75], [-1.93, 1.93, 16.75], [-1.93, 3.86, 18.12], [-5.8, 3.86, 18.12], [-3.86, 3.86, 19.48], [0.0, 3.86, 19.48], [-7.73, 5.8, 20.87], [-0.0, 1.93, 20.81], [-1.98, 5.78, 22.21], [-1.89, 1.94, 22.21], [-1.99, 3.85, 23.57], [-5.83, 3.87, 23.55], [-7.69, 7.33, 24.93], [-0.04, 4.26, 24.92], [-7.73, 1.93, 25.83], [-5.79, 7.71, 6.96], [-3.37, 3.86, 8.65], [-4.36, 0.0, 8.65], [-3.87, 1.93, 9.92], [-3.86, 5.79, 9.92], [-5.79, 1.96, 11.3], [-5.79, 5.76, 11.3], [-5.79, 7.72, 12.64], [-1.93, 0.0, 12.68], [0.0, 0.0, 14.02], [-3.86, 0.0, 14.02], [-3.86, 1.93, 15.39], [-3.86, 5.8, 15.39], [-1.93, 5.8, 16.75], [-5.8, 5.8, 16.75], [-5.8, 0.0, 18.12], [-1.93, 0.0, 18.12], [0.0, 0.0, 19.48], [-3.86, 0.0, 19.48], [-3.86, 1.93, 20.87], [-3.86, 5.8, 20.81], [-5.84, 1.93, 22.2], [-5.75, 5.81, 22.21], [-5.74, 0.01, 23.57], [-1.89, 7.72, 23.55], [-3.96, 3.44, 24.98], [-3.77, 0.42, 24.97], [-3.86, 5.79, 25.77], [-6.18, 6.57, 39.12], [-0.77, 7.34, 38.99], [-6.95, 0.39, 37.37], [-7.72, 5.79, 37.37], [-6.18, 6.57, 35.64], [-0.77, 7.34, 35.63], [-6.95, 0.38, 33.92], [-7.73, 5.79, 33.92], [-6.18, 6.56, 32.19], [-0.77, 7.34, 32.19], [-6.95, 0.38, 30.46], [-0.0, 5.79, 30.5], [-6.23, 6.5, 28.75], [-0.77, 7.34, 28.73], [-6.96, 0.35, 27.11], [-0.0, 5.79, 26.84], [-3.09, 0.39, 39.12], [-5.4, 1.16, 38.99], [-3.86, 1.93, 37.37], [-4.63, 7.34, 37.37], [-3.09, 0.38, 35.64], [-5.4, 1.16, 35.63], [-3.86, 1.93, 33.92], [-4.64, 7.34, 33.92], [-3.09, 0.38, 32.19], [-5.41, 1.16, 32.19], [-3.86, 1.93, 30.49], [-4.65, 7.33, 30.46], [-3.11, 0.41, 28.76], [-5.39, 1.18, 28.72], [-3.86, 1.93, 26.89], [-4.66, 7.33, 27.11], [-4.63, 3.48, 39.12], [-6.95, 4.25, 38.99], [-5.41, 5.02, 37.37], [-6.18, 2.7, 37.37], [-4.64, 3.47, 35.64], [-6.95, 4.25, 35.63], [-5.41, 5.02, 33.92], [-6.18, 2.7, 33.92], [-4.64, 3.47, 32.19], [-6.95, 4.25, 32.19], [-5.41, 5.01, 30.47], [-6.18, 2.7, 30.47], [-4.62, 3.45, 28.76], [-6.96, 4.24, 28.74], [-5.43, 4.99, 27.02], [-6.13, 2.71, 27.05], [-1.54, 5.02, 39.12], [-3.86, 5.79, 38.99], [-2.31, 6.57, 37.37], [-3.09, 4.25, 37.37], [-1.54, 5.02, 35.64], [-3.86, 5.79, 35.63], [-2.32, 6.56, 33.92], [-3.09, 4.25, 33.92], [-1.55, 5.02, 32.19], [-3.86, 5.79, 32.19], [-2.32, 6.57, 30.47], [-3.08, 4.25, 30.46], [-1.5, 5.08, 28.75], [-3.86, 5.79, 28.77], [-2.3, 6.59, 27.02], [-3.06, 4.26, 27.1], [-7.72, 1.93, 39.12], [-2.31, 2.7, 38.99], [-0.77, 3.48, 37.37], [-1.54, 1.16, 37.37], [-7.73, 1.93, 35.64], [-2.31, 2.7, 35.63], [-0.77, 3.47, 33.92], [-1.55, 1.16, 33.92], [-7.73, 1.93, 32.19], [-2.32, 2.7, 32.19], [-0.78, 3.48, 30.46], [-1.55, 1.16, 30.47], [-7.73, 1.93, 28.78], [-2.33, 2.68, 28.72], [-0.77, 3.51, 27.11], [-1.6, 1.15, 27.05]], "relaxed_positions_A": [[-1.93, 3.85, 6.96], [-7.23, 7.73, 8.65], [-0.5, 3.87, 8.65], [-0.0, 5.8, 9.92], [-7.72, 1.93, 9.92], [-1.93, 5.83, 11.3], [-1.93, 1.9, 11.3], [-1.93, 3.86, 12.64], [-5.8, 3.86, 12.68], [-3.86, 3.86, 14.02], [0.0, 3.86, 14.02], [0.0, 5.8, 15.39], [0.0, 1.93, 15.39], [-5.8, 1.93, 16.75], [-1.93, 1.93, 16.75], [-1.93, 3.86, 18.12], [-5.8, 3.86, 18.12], [-3.86, 3.86, 19.48], [0.0, 3.86, 19.48], [-7.73, 5.79, 20.88], [-0.0, 1.93, 20.82], [-1.99, 5.78, 22.21], [-1.89, 1.94, 22.22], [-2.0, 3.86, 23.6], [-5.84, 3.88, 23.57], [-7.68, 7.34, 24.96], [-0.05, 4.25, 24.96], [-7.73, 1.93, 25.87], [-5.79, 7.71, 6.96], [-3.37, 3.86, 8.65], [-4.36, 0.0, 8.65], [-3.87, 1.93, 9.92], [-3.86, 5.79, 9.92], [-5.79, 1.96, 11.3], [-5.79, 5.76, 11.3], [-5.79, 7.72, 12.64], [-1.93, 0.0, 12.68], [0.0, 0.0, 14.02], [-3.86, 0.0, 14.02], [-3.86, 1.93, 15.39], [-3.86, 5.8, 15.39], [-1.93, 5.8, 16.75], [-5.8, 5.8, 16.75], [-5.8, 0.0, 18.12], [-1.93, 0.0, 18.12], [0.0, 0.0, 19.48], [-3.86, 0.0, 19.48], [-3.86, 1.93, 20.87], [-3.86, 5.79, 20.8], [-5.84, 1.92, 22.22], [-5.74, 5.81, 22.21], [-5.72, 0.0, 23.6], [-1.89, 7.71, 23.57], [-3.98, 3.41, 25.0], [-3.75, 0.45, 25.0], [-3.86, 5.79, 25.84], [-6.18, 6.57, 39.18], [-0.77, 7.34, 39.04], [-6.95, 0.39, 37.43], [-7.72, 5.79, 37.43], [-6.18, 6.57, 35.69], [-0.77, 7.34, 35.68], [-6.95, 0.38, 33.97], [-7.73, 5.79, 33.97], [-6.18, 6.57, 32.24], [-0.77, 7.34, 32.24], [-6.94, 0.37, 30.5], [0.0, 5.79, 30.53], [-6.2, 6.49, 28.78], [-0.75, 7.34, 28.78], [-6.93, 0.35, 27.15], [0.0, 5.79, 26.86], [-3.09, 0.39, 39.18], [-5.4, 1.16, 39.04], [-3.86, 1.93, 37.43], [-4.63, 7.34, 37.43], [-3.09, 0.39, 35.69], [-5.4, 1.16, 35.68], [-3.86, 1.93, 33.97], [-4.64, 7.34, 33.97], [-3.09, 0.38, 32.24], [-5.41, 1.16, 32.24], [-3.86, 1.93, 30.52], [-4.64, 7.33, 30.51], [-3.1, 0.38, 28.79], [-5.38, 1.2, 28.76], [-3.86, 1.93, 26.91], [-4.66, 7.33, 27.13], [-4.63, 3.48, 39.18], [-6.95, 4.25, 39.04], [-5.4, 5.02, 37.43], [-6.18, 2.7, 37.43], [-4.63, 3.48, 35.69], [-6.95, 4.25, 35.68], [-5.41, 5.02, 33.97], [-6.18, 2.7, 33.97], [-4.64, 3.48, 32.24], [-6.95, 4.25, 32.24], [-5.41, 5.01, 30.53], [-6.18, 2.7, 30.51], [-4.62, 3.48, 28.79], [-6.98, 4.25, 28.78], [-5.45, 4.99, 27.02], [-6.13, 2.73, 27.1], [-1.54, 5.02, 39.18], [-3.86, 5.79, 39.04], [-2.31, 6.57, 37.43], [-3.09, 4.25, 37.43], [-1.54, 5.02, 35.69], [-3.86, 5.79, 35.68], [-2.32, 6.57, 33.97], [-3.09, 4.25, 33.97], [-1.54, 5.02, 32.24], [-3.86, 5.79, 32.24], [-2.32, 6.57, 30.53], [-3.08, 4.25, 30.51], [-1.53, 5.09, 28.78], [-3.86, 5.79, 28.83], [-2.28, 6.6, 27.02], [-3.07, 4.25, 27.13], [-7.72, 1.93, 39.18], [-2.31, 2.7, 39.04], [-0.77, 3.48, 37.43], [-1.54, 1.16, 37.43], [-7.73, 1.93, 35.69], [-2.31, 2.7, 35.68], [-0.77, 3.48, 33.97], [-1.54, 1.16, 33.97], [-7.73, 1.93, 32.24], [-2.32, 2.7, 32.24], [-0.78, 3.49, 30.5], [-1.55, 1.16, 30.51], [-7.73, 1.93, 28.82], [-2.34, 2.66, 28.76], [-0.79, 3.51, 27.15], [-1.59, 1.13, 27.1]], "largest_force_eV_per_A": 0.025}, "notes_on_the_results": {"warnings": ["The slab of AlP carries a field, by which its levels are put 0.27 eV higher at the interface than in its middle. The values are less sure for that.", "Alone, the slab of AlP has states deep in its gap, as a face that isn't fully reconstructed does. Its bare levels, the dipole and the work may therefore be far from a real surface's, and so may the line-up where the crystals hardly bond."]}, "run_times": ["structure search with the learned potential PET-MAD and D3 (136 atoms): 325 s on 16 vCPUs (AMD EPYC).", "r²SCAN+rVV10 potentials and edges of a bulk crystal in our DFT code (2 atoms): 12 s on 16 vCPUs (AMD EPYC).", "HSE06 band edges of a bulk crystal in our DFT code (2 atoms): 4 s on 16 vCPUs (AMD EPYC).", "r²SCAN+rVV10 relaxation of a slab in our DFT code, 7 runs (56 to 136 atoms): 32 to 509 s each on 16 vCPUs (AMD EPYC, Intel Xeon).", "r²SCAN+rVV10 single point of a slab in our DFT code, 7 runs (56 to 136 atoms): 42 to 207 s each on 16 vCPUs (Intel Xeon)."]}